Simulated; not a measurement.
{"material": "I4/mmm Pa(101) on Fm-3m Rb₂Te(111)", "family": "metals on semiconductors and insulators", "design": {"substrate": "Rb2Te", "film": "Pa", "fit": 1}, "method": "One abrupt interface between two stoichiometric slabs in vacuum, at 0 K, with the film strained to the substrate. Indices are on the axes of each space group's standard setting. Each crystal was relaxed beforehand in r²SCAN+rVV10 in VASP. The learned potential PET-MAD ranked its faces and endings, and with D3 chose the arrangement, and but for magnetic metals and some other magnets set the film's thinning and inner displacements and each slab's far face, which DFT holds as they are. r²SCAN+rVV10 in our DFT code (PAW, 480 eV, dipole correction) relaxed up to 6 Å on each side of the interface, and the same atoms of each slab alone, for up to three pairs of endings. The values are those of the pair with the highest work of separation less the cost of its two cuts, which is the potential's less what the bare slabs gain in DFT. Band edges are those of the unstrained bulk crystals in HSE06, plus any spin–orbit shift from r²SCAN in VASP, lined up by the atoms' potentials in each slab's middle, and followed to the interface along any field there.", "check_against_measurements": {"summary": "The barriers were compared with published measurements on 249 pairs, whatever face was measured and with a pair's two barriers related by its measured gap, and were 0.45 eV off for electrons and 0.53 for holes (root mean square), with the largest misses on wide gaps. Their differences between two substrates under one metal beat predicting none, though for electrons only narrowly without the gaps of over 5 eV, but those between two metals on one substrate didn't: they were 0.44 eV off against 0.38, though 70% of those measured at 0.2 eV or more had the right sign. The works were compared with those of 62 pairs, mostly from liquid drops on ceramics or glass and then raised by 28% (the median by which the solid metals' calculated surface energies exceed their liquids' measured surface tensions), and were 0.76 J/m² too high on average, most of all on nitrides, SiC and diamond, and their differences were worse than predicting none (1.04 against 0.54 J/m²). The dipole is unchecked. Where two metals' barriers were calculated to differ by 0.65 eV or more, the measured difference was typically a third of that, so a ranking of metals is the calculation's, and may not hold in real contacts. The 25 electron barriers that were calculated at 0.6 eV or less, with 1.5 eV or more for holes, were 0.5 eV too low on average. About a fifth of the library was added after this comparison: most of its magnets, ordered alloys and semimetals, every crystal of over 24 atoms, and those with Pr, Nd or a noble gas. Eleven electron barriers with those metals, seven of them Cr's, were then 0.77 eV off, or 0.43 without Cr on BN, which was 2.2 eV too low. Three more were stopped unfinished.", "properties": {"electron barrier": {"bar": "missed, with an error in a change of substrate of 0.63 eV, against a bar of 0.40 and 1.31 for predicting no change", "least_change_taken_as_resolved": "0.65 eV"}, "hole barrier": {"bar": "missed, with an error in a change of substrate of 0.80 eV, against a bar of 0.40 and 1.71 for predicting no change", "least_change_taken_as_resolved": "0.8 eV"}}, "failed": {"a barrier's change between two metals on one substrate": "an error of 0.44 eV, against a bar of 0.40 and 0.38 for predicting no change", "work of separation": "an error in a change of 1.04 J/m², against a bar of 0.45 and 0.54 for predicting no change"}}, "known_limit": "Against measurements of liquid metals on crystals with a gap, this method's works of separation did worse than predicting no change. They are those of ideal, clean faces, and can be many times the measured ones, above all on diamond, SiC and nitrides. Our DFT code often warns that a k-mesh, which is shifted off Γ, lacks the crystal's symmetry. For 107 bulk crystals with that warning, the HSE06 gaps were within 0.1 eV of VASP's. Its effect on the slabs is untested.", "warnings": ["Nothing tests how far the two crystals would react in time, or whether this interface could be grown. Other faces, endings or oxygen contents can give very different values."], "caution": "Some of these results are doubtful; see the notes after them.", "substrate": {"formula": "Rb2Te", "space_group": "Fm-3m", "lattice_lengths_A": [8.488, 8.488, 8.488], "face": "(111)", "cells_in_the_ending": 1, "outer_planes_before_relaxing": "Rb, Te at 1.2 Å, Rb at 2.5 Å", "on_the_relaxed_bare_face": "each element's outermost atom lies at a depth of 0.0 Å for Rb and 1.2 Å for Te", "hse06_gap_eV": 2.52, "r2scan_rvv10_gap_without_spin_orbit_coupling_eV": 2.21, "spin_orbit_coupling_included": true, "bare_ionisation_energy_eV": 3.51, "bare_electron_affinity_eV": 0.99}, "film": {"formula": "Pa", "space_group": "I4/mmm", "lattice_lengths_A": [3.911, 3.911, 3.18], "face": "(101)", "cells_in_the_ending": 1, "outer_planes_before_relaxing": "Pa, Pa at 2.5 Å", "note": "The lattice lengths are the unstrained crystal's, and the bare levels the strained film's.", "bare_work_function_eV": 3.61}, "fit": "12 cells of Pa(101) on 4 of Rb₂Te(111), with [10-1] along [1-21], in 124.8 Å² and 108 atoms; the film is strained by +3.1% and +2.3% in the plane and −4.5% along its normal", "values": {"electron_barrier_eV": -0.05, "hole_barrier_eV": 2.57, "work_of_separation_J_per_m2": 0.4, "shortest_distance_across_A": 3.35, "interface_dipole_eV": 2.67}, "standard_errors": {"electron_barrier_eV": 0.2, "hole_barrier_eV": 0.2, "interface_dipole_eV": 0.2}, "definitions": {"electron_barrier_eV": "The substrate's conduction edge less the Fermi level.", "hole_barrier_eV": "The Fermi level less the substrate's valence edge.", "work_of_separation_J_per_m2": "The energy to part the interface into two relaxed slabs, with the film still strained.", "shortest_distance_across_A": "The shortest distance between an atom of the substrate and one of the film.", "interface_dipole_eV": "How far joining raises the film's levels against the substrate's, from where a common vacuum level puts them.", "standard_errors": "Rough allowances for tied endings, a field in a slab, charge in r²SCAN's bands or a semimetal's gap on the k-mesh. They aren't statistical, and leave out the method's own error."}, "search": ["the learned potential PET-MAD, with D3's dispersion, relaxed 32 placings, and has a work of separation of 0.75 J/m² for this one", "Rb₂Te ends, before relaxing and in one cell of its face, in Rb, Te at 1.2 Å, Rb at 2.5 Å"], "other_endings": [], "bonding": "shortest distance across 3.35 Å (Pa–Te, the film's atom first); contacts within 1.17 times their covalent radii and 0.7 Å of both atoms' shortest: Pa–Te 6.4 per nm² at 3.35–3.78 Å, Pa–Rb 7.2 per nm² at 3.44–4.51 Å", "structure": {"cell_A": [[0.0, 10.396, 0.0], [-12.005, 0.0, 0.0], [0.0, 0.0, 43.2]], "symbols": "Rb Te Rb Rb Te Rb Rb Te Rb Rb Te Rb Rb Te Rb Rb Te Rb Rb Te Rb Rb Te Rb Rb Te Rb Rb Te Rb Rb Te Rb Rb Te Rb Rb Te Rb Rb Te Rb Rb Te Rb Rb Te Rb Pa Pa Pa Pa Pa Pa Pa Pa Pa Pa Pa Pa Pa Pa Pa Pa Pa Pa Pa Pa Pa Pa Pa Pa Pa Pa Pa Pa Pa Pa Pa Pa Pa Pa Pa Pa Pa Pa Pa Pa Pa Pa Pa Pa Pa Pa Pa Pa Pa Pa Pa Pa Pa Pa Pa Pa Pa Pa Pa Pa", "substrate_atoms": 48, "positions_from_the_learned_potential_A": [[-6.0, 3.47, 7.21], [-6.0, 0.0, 8.39], [-3.0, 1.74, 9.66], [-6.0, 0.0, 12.1], [-3.0, 1.73, 13.32], [-6.0, 3.47, 14.55], [-3.0, 1.73, 17.0], [-6.0, 3.47, 18.22], [-6.0, 0.0, 19.45], [-5.94, 3.44, 21.86], [-6.06, 10.33, 23.09], [-3.18, 1.78, 23.61], [-9.01, 8.67, 7.21], [-9.01, 5.2, 8.39], [-6.0, 6.94, 9.66], [-9.0, 5.2, 12.1], [-6.0, 6.93, 13.32], [-9.0, 8.66, 14.55], [-6.0, 6.93, 17.0], [-9.0, 8.66, 18.22], [-9.0, 5.2, 19.45], [-9.06, 8.65, 21.88], [-8.92, 5.12, 23.07], [-5.88, 6.87, 23.44], [-0.0, 3.47, 7.21], [-0.0, 0.0, 8.39], [-9.0, 1.74, 9.66], [-12.0, 0.0, 12.1], [-9.0, 1.73, 13.32], [0.0, 3.47, 14.55], [-9.0, 1.73, 17.0], [0.0, 3.47, 18.22], [-12.0, 0.0, 19.45], [-12.0, 3.46, 21.82], [-0.21, 0.03, 23.13], [-9.14, 1.67, 23.45], [-3.0, 8.67, 7.21], [-3.0, 5.2, 8.39], [-12.0, 6.94, 9.66], [-3.0, 5.2, 12.1], [0.0, 6.93, 13.32], [-3.0, 8.66, 14.55], [0.0, 6.93, 17.0], [-3.0, 8.66, 18.22], [-3.0, 5.2, 19.45], [-3.01, 8.66, 21.83], [-2.8, 5.23, 23.14], [-11.83, 6.97, 23.56], [-5.54, 10.06, 35.99], [-5.47, 2.27, 33.68], [-5.45, 9.69, 31.23], [-5.68, 1.29, 29.04], [-6.02, 4.02, 26.64], [-1.54, 10.06, 35.99], [-1.47, 2.27, 33.68], [-1.45, 9.69, 31.23], [-1.1, 1.55, 28.59], [-1.43, 4.26, 26.11], [-3.54, 7.46, 35.99], [-3.47, 10.07, 33.68], [-3.45, 7.09, 31.23], [-3.23, 9.19, 29.03], [-3.5, 1.7, 27.14], [-5.54, 4.86, 35.99], [-5.47, 7.47, 33.68], [-5.45, 4.49, 31.23], [-5.7, 6.86, 28.47], [-5.09, 9.42, 26.24], [-9.55, 10.06, 35.99], [-9.47, 2.27, 33.68], [-9.46, 9.69, 31.23], [-9.32, 1.68, 28.38], [-9.91, 4.25, 26.22], [-11.55, 7.46, 35.99], [-11.47, 10.07, 33.68], [-11.46, 7.09, 31.23], [-11.39, 9.36, 28.91], [-11.87, 1.12, 26.21], [-1.54, 4.86, 35.99], [-1.47, 7.47, 33.68], [-1.45, 4.49, 31.23], [-1.87, 6.76, 28.6], [-1.53, 9.44, 26.11], [-3.54, 2.27, 35.99], [-3.47, 4.87, 33.68], [-3.45, 1.89, 31.23], [-3.62, 4.13, 28.89], [-3.14, 6.3, 26.23], [-7.54, 7.46, 35.99], [-7.47, 10.07, 33.68], [-7.46, 7.09, 31.23], [-7.5, 9.26, 28.82], [-6.86, 0.97, 26.13], [-9.55, 4.86, 35.99], [-9.47, 7.47, 33.68], [-9.46, 4.49, 31.23], [-9.39, 6.55, 29.06], [-9.12, 9.22, 26.65], [-11.55, 2.27, 35.99], [-11.47, 4.87, 33.68], [-11.46, 1.89, 31.23], [-11.75, 3.99, 29.02], [-11.48, 6.84, 27.07], [-7.54, 2.27, 35.99], [-7.47, 4.87, 33.68], [-7.46, 1.89, 31.23], [-7.55, 4.06, 28.87], [-8.11, 6.16, 26.13]], "relaxed_positions_A": [[-6.0, 3.47, 7.21], [-6.0, 0.0, 8.39], [-3.0, 1.74, 9.66], [-6.0, 0.0, 12.1], [-3.0, 1.73, 13.32], [-6.0, 3.47, 14.55], [-3.0, 1.73, 17.0], [-6.0, 3.47, 18.22], [-6.0, 0.0, 19.45], [-6.05, 3.47, 21.95], [-6.07, 10.43, 23.19], [-3.08, 1.78, 23.16], [-9.01, 8.67, 7.21], [-9.01, 5.2, 8.39], [-6.0, 6.94, 9.66], [-9.0, 5.2, 12.1], [-6.0, 6.93, 13.32], [-9.0, 8.66, 14.55], [-6.0, 6.93, 17.0], [-9.0, 8.66, 18.22], [-9.0, 5.2, 19.45], [-9.02, 8.68, 22.02], [-9.05, 5.28, 23.3], [-5.99, 6.92, 23.16], [-0.0, 3.47, 7.21], [-0.0, 0.0, 8.39], [-9.0, 1.74, 9.66], [-12.0, 0.0, 12.1], [-9.0, 1.73, 13.32], [0.0, 3.47, 14.55], [-9.0, 1.73, 17.0], [0.0, 3.47, 18.22], [-12.0, 0.0, 19.45], [-12.01, 3.47, 22.03], [-0.06, -0.02, 23.24], [-9.09, 1.77, 23.17], [-3.0, 8.67, 7.21], [-3.0, 5.2, 8.39], [-12.0, 6.94, 9.66], [-3.0, 5.2, 12.1], [0.0, 6.93, 13.32], [-3.0, 8.66, 14.55], [0.0, 6.93, 17.0], [-3.0, 8.66, 18.22], [-3.0, 5.2, 19.45], [-3.07, 8.7, 22.05], [-3.0, 5.2, 23.1], [-12.03, 6.97, 23.0], [-5.6, 10.33, 35.87], [-5.52, 2.54, 33.56], [-5.51, 9.95, 31.12], [-5.47, 1.51, 28.65], [-5.61, 3.82, 26.42], [-1.6, 10.33, 35.87], [-1.52, 2.54, 33.56], [-1.51, 9.95, 31.12], [-1.48, 1.58, 28.68], [-1.43, 4.05, 26.33], [-3.6, 7.73, 35.87], [-3.52, 10.34, 33.56], [-3.51, 7.36, 31.12], [-3.48, 9.33, 28.69], [-3.48, 1.23, 26.54], [-5.6, 5.13, 35.87], [-5.52, 7.74, 33.56], [-5.51, 4.76, 31.12], [-5.46, 6.74, 28.63], [-5.46, 9.1, 26.28], [-9.6, 10.33, 35.87], [-9.52, 2.54, 33.56], [-9.51, 9.95, 31.12], [-9.47, 1.53, 28.66], [-9.57, 3.87, 26.31], [-11.6, 7.73, 35.87], [-11.53, 10.34, 33.56], [-11.51, 7.36, 31.12], [-11.47, 9.36, 28.65], [-11.65, 1.35, 26.27], [-1.6, 5.13, 35.87], [-1.52, 7.74, 33.56], [-1.51, 4.76, 31.12], [-1.46, 6.73, 28.61], [-1.53, 9.2, 26.32], [-3.6, 2.53, 35.87], [-3.52, 5.14, 33.56], [-3.51, 2.16, 31.12], [-3.51, 4.14, 28.63], [-3.25, 6.49, 26.24], [-7.6, 7.73, 35.87], [-7.52, 10.34, 33.56], [-7.51, 7.36, 31.12], [-7.43, 9.4, 28.72], [-7.26, 1.05, 26.22], [-9.6, 5.13, 35.87], [-9.52, 7.74, 33.56], [-9.51, 4.76, 31.12], [-9.41, 6.79, 28.61], [-9.48, 9.19, 26.38], [-11.6, 2.53, 35.87], [-11.53, 5.14, 33.56], [-11.51, 2.16, 31.12], [-11.4, 4.2, 28.73], [-11.4, 6.47, 26.47], [-7.6, 2.53, 35.87], [-7.52, 5.14, 33.56], [-7.51, 2.16, 31.12], [-7.54, 4.14, 28.63], [-7.67, 6.35, 26.29]], "largest_force_eV_per_A": 0.454}, "notes_on_the_results": {"warnings": ["The Fermi level has reached r²SCAN's own conduction band, whose carriers hold it back, so the barriers are less sure. The edges are read just behind the relaxed atoms.", "A negative barrier's size isn't reliable, since the edges were corrected after the charge had settled, and the k-mesh misses the band's extremum. It means that there is little or no barrier, and that the other is about the gap.", "The joined cell has rearranged, moving an atom of Rb in Rb₂Te by 1.3 Å, and another search could end elsewhere.", "Relaxation hadn't settled in the joined cell (0.45 eV/Å)."]}, "run_times": ["structure search with the learned potential PET-MAD and D3 (108 atoms): 181 s on 16 vCPUs (Intel Xeon).", "r²SCAN+rVV10 potentials and edges of a bulk crystal in our DFT code (3 atoms): 4 s on 16 vCPUs (AMD EPYC).", "HSE06 band edges of a bulk crystal in our DFT code (3 atoms): 5 s on 16 vCPUs (AMD EPYC).", "r²SCAN+rVV10 relaxation of a slab in our DFT code, 5 runs (60 to 108 atoms): 2,451 to 9,883 s each on 16 vCPUs (Intel Xeon).", "r²SCAN+rVV10 single point of a slab in our DFT code (108 atoms): 2,243 s on 60 vCPUs (Intel Xeon).", "r²SCAN+rVV10 relaxation of a slab in our DFT code (48 atoms): 33 s on 16 vCPUs (Intel Xeon).", "r²SCAN+rVV10 single point of a slab in our DFT code (48 atoms): 75 s on 16 vCPUs (Intel Xeon).", "r²SCAN+rVV10 single point of a slab in our DFT code (60 atoms): 1,510 s on 16 vCPUs (Intel Xeon)."]}